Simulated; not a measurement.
{"property": "local vibrational modes of a defect", "host": "monoclinic ZrO₂", "formula": "ZrO2", "defect": "Si on a site of Zr paired with a vacancy of O", "symbol": "Si_Zr–v_O", "charge": "-1", "space_group_of_the_host": "P2_1/c", "series": ["Local modes of Si on a site of Zr paired with another defect, in monoclinic ZrO₂", "Local modes of Si_Zr–v_O in monoclinic ZrO₂, by charge", "Local modes of Si_Zr–v_O(-1) across hosts"], "method": "Every value is calculated by DFT, and not measured, in the plane-wave PAW program VASP 6.6.1, and is in the meta-GGA r²SCAN unless it's under another method's name. The cell has 72 sites, on the lattice of r²SCAN in our DFT code, with one mean-value k-point, a cutoff of 500 eV and the PAW files O_GW_new, Si and Zr_sv_GW. Its charge has a uniform background, and its forces no correction for that. Each run began with a rough one in PBEsol, from neutral atoms, whose mismatch in charge can set off a BRMIX warning there. The form and spin that it starts from were the lowest at this charge in HSE06, in a search of many sites, shapes and spins in our DFT code, on an earlier build, in which this charge is stable for some Fermi levels. That leaves out states whose carrier spreads into the host's bands. Such a search misses a lower form in about 4% of cases. r²SCAN relaxed that start, and moved the light atom (Si#1) by ±0.02 Å along three axes. The other force constants began as the perfect supercell's in r²SCAN, with guessed springs for new bonds. Those that a local mode needs were then calculated, by further moves along it, until at least 95% of it lay along calculated moves. That analysis is by our own code. To compare methods, the screened hybrid HSE06 and the GGAs PBEsol and RPBE were each set to relax the defect in that cell, and to move one light atom there along its stiffest axis. All keep that one lattice. Each method's own would change its values. There is no dispersion term, spin–orbit coupling, temperature or zero-point expansion of the lattice.", "lab_check": "For modes of heavier atoms, r²SCAN passed a check against 45 measured lines in semiconductors, with none in an oxide. It found no mode for one. Its harmonic values of the rest were 2.0% off on average and 9% at worst, and its changes between defects in one host were 8% off, with the right sign in 269 of the 270 that were over 3%. HSE06 was about 2% off, and PBEsol and RPBE 3 to 4% too low. Over both H and heavier atoms, 45 isotope shifts were 4.6% off. Most of the measured lines were read in abstracts, reviews and tables, and no mode in a gap of the host's bands was among them.", "known_error": "In 95 defects in oxides, nitrides and other crystals with wide gaps, a cell of about twice this size changed local modes by 0.5% on average and 2.6% at most, but for one that relaxed otherwise. A 2×2×2 k-mesh changed those of about 120 defects by 0.2% on average and 3% at most. Harder PAW files at 950 eV changed 115 defects' modes by 0.5% on average and 7% at most. Moving every atom changed three defects' by at most 0.2%. A mode near a band's edge can count as local in one cell and not in another, and one can be missed if it's weakly localised, above all in a gap, or if it lies mostly on a displaced neighbour. Under 1,000 cm⁻¹ HSE06's values, which come from its forces, are now and then rough. ", "definitions": "A local mode here lies outside the perfect crystal's phonon bands (over 1% above their top, or in a gap and 2.5% clear of them), and has at least 30% of its kinetic energy on the light atoms and their neighbours. The defect's other atoms may have modes of their own, which are given apart, and only where they were calculated and lie over 2% above the bands. The point group is that of the atoms within about 3 Å of the defect, to 0.05 Å. Modes that it makes degenerate are given as one, at their mean, since the cell's shape and its k-points can split them, and can lower the point group too. Wavenumbers are harmonic unless they're called anharmonic, and are for each element's commonest isotope. Whether a mode shows in infrared absorption or Raman scattering isn't calculated. A light atom's force constants and own wavenumbers are with every other atom held, along its three principal axes, and aren't lines of a spectrum. Its quartiles are those of the wavenumbers among which its kinetic energy along that axis is shared once all atoms move. Inside the host's bands these are rough, since they rest mostly on the perfect crystal's force constants, and are no sharp lines. A small v is a vacancy.", "structure_in_r²SCAN": {"shape": "One Si lies 0.86 Å from a 7-fold site of Zr, with 2 O at 1.69 to 1.72 Å and 1 Zr at 2.77 Å. A 3-fold site of O is empty, 1.43 Å from the Si.", "point_group": "C1", "atoms_Å": {"Si#1": "0.000 0.000 0.000", "O#2": "-0.400 -1.405 0.842", "O#3": "0.040 -0.638 -1.600", "Zr#4": "-1.712 0.429 -2.132"}, "largest_force_left_eV/Å": 0.003}, "electrons_in_r²SCAN": {"net_spin_μB": 1, "moments_in_the_atoms'_spheres_μB": {"Si#1": 0.24, "Zr#4": 0.13}, "least_gap_within_one_spin_at_the_k_point_eV": 1.29, "energies_of_other_net_spins_above_it_unrelaxed_eV": {"3 μB": 3.2}}, "top_of_the_host's_phonon_bands_in_r²SCAN": "806 cm⁻¹, from the force constants of a perfect cell of 144 sites. Those lack the long-range field of the longest longitudinal optical waves, which may lie higher, or in a gap. Without that field a gap among the optical bands can also close, and a mode in it then isn't listed.", "local_modes": "In r²SCAN none was found about Si#1, whose motion is shared among the host's own modes, or only weakly localised.", "light_atoms_in_r²SCAN": [{"atom": "Si#1", "neighbours_Å": {"O#2": 1.687, "O#3": 1.723, "Zr#4": 2.768}, "principal_axes": [{"axis": "-0.11 -0.64 0.76", "force_constant_eV/Å²": 24.5, "own_wavenumber_cm⁻¹": 488, "quartiles_cm⁻¹": [240, 380, 650]}, {"axis": "0.11 0.75 0.65", "force_constant_eV/Å²": 18.9, "own_wavenumber_cm⁻¹": 428, "quartiles_cm⁻¹": [220, 350, 470]}, {"axis": "0.99 -0.16 0.01", "force_constant_eV/Å²": 6.59, "own_wavenumber_cm⁻¹": 253, "quartiles_cm⁻¹": [200, 240, 290]}]}], "own_wavenumber_of_Si#1_along_its_stiffest_axis": {"by_method_cm⁻¹": {"r²SCAN": 488, "HSE06": 492, "PBEsol": 458, "RPBE": 458}, "methods'_range_as_%_of_their_mean": 7.3}, "bonds_by_method_Å": {"mean from Si#1 to O#2 and O#3": {"r²SCAN": 1.705, "HSE06": 1.702, "PBEsol": 1.722, "RPBE": 1.726}}, "host_crystal": {"primitive_cell_Å": ["5.1534 0.0000 -0.0098", "0.0000 5.2249 0.0000", "-0.8617 0.0000 5.2606"], "supercell_matrices": {"72 sites": [[-1, 1, 1], [-1, -1, 1], [1, 0, 2]]}}, "run_times": ["r²SCAN relaxation, force constants and local modes, in VASP, in the small cell (71 atoms): 7,985 s on 16 vCPUs (Intel Xeon).", "HSE06 relaxation and displacements, in VASP, in the small cell (71 atoms): 5,173 s on 32 vCPUs (Intel Xeon).", "PBEsol relaxation and displacements, in VASP, in the small cell (71 atoms): 1,081 s on 16 vCPUs (AMD EPYC).", "RPBE relaxation and displacements, in VASP, in the small cell (71 atoms): 858 s on 16 vCPUs (AMD EPYC).", "r²SCAN single point at another spin, in VASP, in the small cell (71 atoms): 295 s on 16 vCPUs (AMD EPYC)."]}